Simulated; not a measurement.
{"formula": "Na2ReH9", "space_group": "Pnma", "property": "orbital make-up of the electronic states", "method": {"name": "r²SCAN, with Löwdin's projections of the states", "program": "our DFT code", "known_error": "In our tests on 61 crystals, our DFT code and VASP agreed within 0.05 eV on a centre and 1 point on a share nine times in ten, but another choice of orbitals often changes a share by 10 to 60% of itself, and typically moves a centre by 0.1 eV, or by 0.3 for an early metal's d and 0.7 for a metal's p."}, "notes": ["Our DFT code projects the states on free atoms' orbitals, made orthogonal by Löwdin's method, and our own script averages over energy, so counts and shares are approximate.", "A shell's centre is the mean energy of the middle 80% of its filled states, over all its element's atoms, and its marks are the means around their 10% and 90% points. Its count includes its share of the bonds, so a formally empty shell has one too.", "Energies are from the valence-band top, and states are counted down to −12 eV. A shell may have gaps between its marks, so its centre is a mean and needn't be a level. Weight in a distant band can pull a mark far out, and the centre too.", "The shares of the highest filled and the lowest empty state are means over any states that are degenerate with them. Those within 0.3 eV can differ, since a flatter band nearby can outweigh that state.", "The rest of the states lies in shells that aren't named, such as most elements' outer s, or in no orbital, as between the atoms. Most metals' empty p shells aren't projected on, so their neighbours' counts and shares take in part of that weight.", "These states are calculated without spin–orbit coupling, which would split Re 5d.", "The remaining notes are on the crystal's structure and ground state.", "The gap in r²SCAN is typically 20 to 30% too narrow, by our tests.", "With spin–orbit coupling a gap in r²SCAN is usually too narrow, so it needn't be nearer the real one than the gap without."], "structure": {"cell": {"a": 8.674, "b": 5.123, "c": 9.882}, "sites": [["Na", "4c", 0.0416, 0.25, 0.161], ["Na", "4c", 0.126, 0.25, 0.5731], ["Re", "4c", 0.2506, 0.25, 0.8823], ["H", "4c", 0.0593, 0.25, 0.8791], ["H", "4c", 0.3434, 0.25, 0.0312], ["H", "4c", 0.344, 0.25, 0.7357], ["H", "8d", 0.1103, 0.5157, 0.3785], ["H", "8d", 0.1763, 0.0139, 0.9835], ["H", "8d", 0.1834, 0.0141, 0.7782]], "relaxed_in": "r²SCAN", "starting_structure": "a guess, made by putting other elements into another crystal's structure, and relaxing or resizing it with learned potentials"}, "values": {"filled_shells": {"Re 5d": {"electrons_per_atom": 6.1, "centre_eV": -1.35, "lower_mark_eV": -2.2, "upper_mark_eV": -0.3}, "H 1s": {"electrons_per_atom": 1.2, "centre_eV": -1.42, "lower_mark_eV": -4.3, "upper_mark_eV": -0.2}}, "shares_within_0.3_eV_of_the_valence_band_top_percent": {"H 1s": 68, "Re 5d": 29, "the rest": 2}, "shares_within_0.3_eV_of_the_conduction_band_bottom_percent": {"H 1s": 42, "Re 5d": 35, "the rest": 23}, "shares_of_the_highest_filled_state_percent": {"H 1s": 85, "Re 5d": 12, "the rest": 3}, "shares_of_the_lowest_empty_state_percent": {"H 1s": 36, "Re 5d": 36, "the rest": 28}}, "ground_state": {"method": "r²SCAN", "program": "our DFT code", "energy_above_hull_meV_per_atom": 0, "magnetic_order": "none"}, "run_times": {"this_property": ["Our DFT code, r²SCAN single point with density of states (48 atoms, 45 k-points, 462-point k-mesh for the density of states): 28 s on 16 vCPUs (AMD EPYC)."]}}